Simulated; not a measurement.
{"film": "amorphous In–W oxide (In:W = 14:1)", "defect": "an oxygen vacancy", "series": "Oxygen vacancies in amorphous In–W oxide (In:W = 14:1), from site to site", "method": "Plane-wave PAW DFT in our DFT code, at the one k-point (¼, ¼, ¼) and at the film's own fixed lattice. r²SCAN found the structures, with the middle of a smooth cutoff at 330 eV in the searches and then at 540 eV. HSE06, DD-PBE0 and HISS are single points at those structures, at 510 eV. DD-PBE0 has 1/ε∞ = 0.24 of exact exchange, by the film's calculated ε∞, and HISS is a double range-separated hybrid. An even number of electrons was relaxed without spin, and then tested for a lower magnetic state in r²SCAN, but in the hybrids' single points only at saddles with a narrow gap, and where W has about a fifth or more of r²SCAN's highest filled level. \"HSE06, relaxed\" is no single point, but has each structure converged again in HSE06. At each charge DFT relaxed starting structures about the site, and for a full shell that stayed there a learned potential proposed more. The lowest form at the site was taken, which needn't be the lowest in the cell. Where hops were searched, it then settled, step by step, into any lower minimum that it reaches with its electrons kept, either over less than 0.2 eV or, if that minimum is no hop away, by a way no higher than its lowest hop. Values are for the settled form unless they say otherwise. No search was made for single electrons on one or two W ions, which r²SCAN may not hold. A vacancy lies at that O site of the perfect film which is left over when all O are matched to those by the least movement, so it can move while trapped electrons stay on some of the same metals. An ionised one often settles at another site, and its main level then includes that move. Annealing, which wasn't done, would let an ionised one find lower sites and the glass close up further about it, and so raise its levels. Where no other start held two electrons, some moved metals or an O by 1 to 3 Å to make room for them, and how fast such a form arises is unknown. A hop moves an O or H by over 1.5 Å to another site, or changes what an H is bonded to. It keeps any trapped electrons at every minimum and saddle on its way, and in r²SCAN has a barrier back of at least 0.15 eV. Its barrier is r²SCAN's highest saddle over the start, with no zero-point energy or correction for images. Where it has several, those within 0.1 eV of that one were tested too, and some lower ones, as where its prefactor is large. Its rate adds the waiting time over any of them that lengthens the wait by a quarter or more in some method. An untested one may still be the slowest. A rate is along that one way, and counts no time in any minimum but the start. A hop's end may fall further. A single hop may be undone, so these aren't the activation energies of diffusion. Climbing-image nudged elastic bands (NEBs) ran towards the likeliest neighbouring minima. A saddle was sought at each hump, and any that converged was relaxed down both sides, until saddles, or NEBs with no hump, joined the two ends, or a few rounds had run. The lowest hops found are given, with each sort of end in turn. Rates are from harmonic transition-state theory with quantum modes and no thermal expansion, times Skodje and Truhlar's tunnelling factor for a parabolic barrier. A prefactor is one saddle's rate divided by exp(−barrier/kT), so it includes the zero-point energy, which the barrier leaves out. Every method's rate has r²SCAN's prefactor, in which any other mode within 15 cm⁻¹ of zero counts as 15. The modes are the whole cell's, at the lower cutoff. Structures and charges are r²SCAN's. A metal counts as bonded to O and to H within 2.65 and 2.45 Å for In and 2.55 and 2.25 Å for W. A bond to O is broken or made if it passes that by 0.15 Å on both sides. Coordinates are in Å from the O, the vacant site, the H or the middle of two H.", "film's_making": "The film is modelled by 6 cubic and periodic cells of 156 atoms, with no surface and no hydrogen of their own. They're fully oxidised (In at +3, W at +6), so no cation dopes them, and they have no carriers. A learned potential cooled each from a melt, at 30 K/ps from 1,900 to 700 K, at no pressure. Its cations began mixed at random, and cells so small can't show whether they would separate. 1 more of this film's cells was dropped for beginning to crystallise. r²SCAN relaxed the cells to zero pressure, though a cube keeps a shear stress, mostly of 1 to 2 GPa, and aged them: it put a vacancy (neutral, and +2) or a proton at each O, or a hydride beside each metal atom, relaxed, undid that and relaxed again, and kept forms that were over 0.04 eV lower with no O–O or metal–metal bond. A wider search can still find lower ones. A sputtered or ALD film isn't made so, and its structure may differ.", "known_errors": "A random sample of defects was repeated, across some tens of amorphous oxides of In or Sn with various other cations. At the same structures, 55 r²SCAN barriers differed in VASP by 0.04 eV (root mean square; 5% of their mean). Against the RPA at the same structures, 227 barriers differed by 14% of their mean in r²SCAN, 8% in HSE06, 7% in DD-PBE0 and 18% in HISS (root mean squares). On average r²SCAN's were 7% lower, and HISS's 7% higher. The following tests are of the same methods in amorphous In–Ga–Zn oxides, and not in this film. At 34 sites r²SCAN's search was repeated with twice the effort and another seed. Of their 50 lowest barriers, 37 stayed within 0.05 eV. The rest moved by a median of 24%, and three several-fold, mostly as the defect began in another form. At the full cutoff and with opposite finite differences, 12 hops' r²SCAN prefactors moved by 0.08 of a decade (root mean square; 20%), but the harmonic approximation itself wasn't tested. Converged again in cells eight times as large, in r²SCAN at the lower cutoff, 61 barriers moved by 0.10 eV (root mean square; 12% of their mean), and most where the defect rearranges the film widely. Nine more had saddles whose filled level lay over r²SCAN's conduction edge or within 0.3 eV of it, and at least four of those ionised. Even with their electrons kept at the defect, the nine fell by 25% on average (17% in HSE06 at those structures), and two by over 75%. ", "lab_check": "Nothing that this method gives for defects in this film has been checked against measurements. Against six measured amorphous oxides with Sn or Mg, HSE06's gaps were on average 31% too narrow, and HISS's and DD-PBE0's 12 and 15% off (root mean squares). What follows is of the same method in oxides of In, Ga and Zn alone. We found no measured barrier or rate that is known to be this defect's, so these values are unchecked. Models of films' anneals and transistors' drift that were built on like calculations have missed their tests against measurements.", "cell": {"atoms": "In56 W4 O96", "side_Å": 12.61, "film's_density_g/cm³": 7.04}, "site": "cell 5, site 91 (In4), an O that was chosen at random, apart from its cell's others", "charges": [{"charge": "+2", "start": {"vacant_O_site_in_the_perfect_film,_which_isn't_the_chosen_one": {"its_metals_(and_how_many_O_each_has)": "In at 2.01 Å (6 O), In at 2.13 Å (6 O), In at 2.18 Å (6 O)", "Bader_charge_e": -1.24, "electron's_potential_energy_over_the_mean_at_O_eV": 0.5}}, "search": "11 relaxations at neighbouring places, 15 NEBs and 12 saddles", "hops": [{"hop": "the vacancy moves", "saddles_on_the_way": 1, "film's_change": {"furthest_move": "O by 2.29 Å", "move_over_0.5_Å": "9 O and 2 In", "bonds_broken": "8 In–O", "bonds_made": "7 In–O"}, "saddle": {"its_unstable_mode_moves_most": "O", "moving_O's_metals": "In at 2.03 Å (5 O), In at 2.11 Å (5 O), In at 2.11 Å (5 O)", "atoms_within_3.5_Å_of_the_moving_O_xyz": "O 0.00 0.00 0.00; In 0.21 -1.96 -0.47; In -0.35 1.02 -1.81; In 1.30 1.19 1.17; O 0.05 2.65 0.11; O -2.29 1.19 -0.86; O -0.17 -1.00 -2.60; In -1.87 1.98 1.06; O 0.78 -0.01 2.83; O 2.20 -1.84 0.63; O 2.32 1.68 -1.94; O -0.57 -3.31 0.89", "imaginary_wavenumber_cm⁻¹": 37}, "end": {"metals_about_the_emptied_site": "In4"}, "end_over_the_start_eV": {"r²SCAN": 0.7, "HSE06": 0.49, "DD-PBE0": 0.51, "HISS": 0.28, "HSE06, relaxed": 0.57}, "barrier_eV": {"r²SCAN": 0.99, "HSE06": 0.82, "DD-PBE0": 0.84, "HISS": 0.7}, "barrier's_range_across_methods": {"eV": 0.29, "percent_of_their_mean": 34}, "zero-point_change_eV": 0.05, "rates": {"100 °C": {"prefactor_THz": 0.71, "log10_of_the_rate_per_second": {"r²SCAN": -1.5, "HSE06": 0.7, "DD-PBE0": 0.5, "HISS": 2.3}, "range_in_decades": 3.9}, "250 °C": {"prefactor_THz": 0.89, "log10_of_the_rate_per_second": {"r²SCAN": 2.4, "HSE06": 4.0, "DD-PBE0": 3.8, "HISS": 5.2}, "range_in_decades": 2.7}, "400 °C": {"prefactor_THz": 0.97, "log10_of_the_rate_per_second": {"r²SCAN": 4.6, "HSE06": 5.8, "DD-PBE0": 5.7, "HISS": 6.7}, "range_in_decades": 2.1}}, "notes": ["At the saddle, a run in relaxed HSE06 failed."]}, {"hop": "the vacancy moves", "saddles_on_the_way": 1, "film's_change": {"furthest_move": "O by 1.87 Å", "move_over_0.5_Å": "10 O", "bonds_broken": "3 In–O and 1 W–O", "bonds_made": "5 In–O"}, "saddle": {"its_unstable_mode_moves_most": "O", "moving_O's_metals": "In at 1.98 Å (5 O), In at 2.06 Å (6 O)", "atoms_within_3.5_Å_of_the_moving_O_xyz": "O 0.00 0.00 0.00; In -0.58 1.44 -1.23; In 0.56 -0.34 1.95; O 2.41 -0.61 0.92; In 2.48 0.34 -0.97; O -0.06 -2.36 -1.63; O -1.10 -2.24 1.62; O 1.37 1.76 -2.18; O -0.34 3.11 -0.04; O -2.87 -1.27 -0.59; O -0.91 0.38 -3.07; O -1.44 -0.17 2.91; In -2.74 -0.92 1.52; O 0.51 1.81 2.72; In -0.34 -3.29 0.13; In -1.84 -1.36 -2.41", "imaginary_wavenumber_cm⁻¹": 120}, "end": {"metals_about_the_emptied_site": "In4W"}, "end_over_the_start_eV": {"r²SCAN": 0.71, "HSE06": 0.67, "DD-PBE0": 0.68, "HISS": 0.66}, "barrier_eV": {"r²SCAN": 1.03, "HSE06": 0.87, "DD-PBE0": 0.89, "HISS": 0.75, "HSE06, relaxed": 1.01}, "barrier's_range_across_methods": {"eV": 0.28, "percent_of_their_mean": 31}, "zero-point_change_eV": 0.04, "rates": {"100 °C": {"prefactor_THz": 2.4, "log10_of_the_rate_per_second": {"r²SCAN": -1.5, "HSE06": 0.6, "DD-PBE0": 0.4, "HISS": 2.3, "HSE06, relaxed": -1.2}, "range_in_decades": 3.8}, "250 °C": {"prefactor_THz": 3.1, "log10_of_the_rate_per_second": {"r²SCAN": 2.6, "HSE06": 4.1, "DD-PBE0": 3.9, "HISS": 5.3, "HSE06, relaxed": 2.8}, "range_in_decades": 2.7}, "400 °C": {"prefactor_THz": 3.5, "log10_of_the_rate_per_second": {"r²SCAN": 4.8, "HSE06": 6.0, "DD-PBE0": 5.9, "HISS": 6.9, "HSE06, relaxed": 5.0}, "range_in_decades": 2.1}}, "notes": ["At the end, relaxing in HSE06 led to another structure, with a move of 0.6 Å, so that has no value."]}, {"hop": "the vacancy moves", "saddles_on_the_way": 2, "film's_change": {"furthest_move": "O by 2.75 Å", "move_over_0.5_Å": "9 O and 3 In", "bonds_broken": "10 In–O", "bonds_made": "10 In–O"}, "saddle": {"its_unstable_mode_moves_most": "In", "moving_O's_metals": "In at 2.06 Å (6 O), In at 2.22 Å (6 O), In at 2.43 Å (6 O)", "atoms_within_3.5_Å_of_the_moving_O_xyz": "O 0.00 0.00 0.00; In -0.78 1.29 1.41; In 1.15 -1.08 1.57; In 0.94 1.86 -1.24; O -0.92 -1.07 2.26; In -2.24 -1.32 0.64; O 1.69 0.08 -2.13; O 1.17 0.90 2.53; O -0.48 2.91 -0.04; O -2.12 1.36 -2.01; O -2.98 0.57 1.26; O 3.08 -1.08 0.78; O -2.83 -1.39 -1.32; In 0.83 -1.74 -2.84; O 2.96 1.86 0.09", "imaginary_wavenumber_cm⁻¹": 83}, "end": {"metals_about_the_emptied_site": "In4"}, "end_over_the_start_eV": {"r²SCAN": 1.1, "HSE06": 1.16, "DD-PBE0": 1.16, "HISS": 1.23}, "barrier_eV": {"r²SCAN": 1.38, "HSE06": 1.37, "DD-PBE0": 1.38, "HISS": 1.39}, "barrier's_range_across_methods": {"eV": 0.02, "percent_of_their_mean": 2}, "zero-point_change_eV": 0.01, "rates": {"100 °C": {"prefactor_THz": 1.6, "log10_of_the_rate_per_second": {"r²SCAN": -6.4, "HSE06": -6.3, "DD-PBE0": -6.4, "HISS": -6.6}, "range_in_decades": 0.3}, "250 °C": {"prefactor_THz": 1.6, "log10_of_the_rate_per_second": {"r²SCAN": -1.1, "HSE06": -1.0, "DD-PBE0": -1.1, "HISS": -1.2}, "range_in_decades": 0.2}, "400 °C": {"prefactor_THz": 1.6, "log10_of_the_rate_per_second": {"r²SCAN": 1.9, "HSE06": 1.9, "DD-PBE0": 1.9, "HISS": 1.8}, "range_in_decades": 0.2}}, "notes": ["At the saddle, relaxing in HSE06 led to another structure, with a move of 0.6 Å, so that has no value.", "At the end, relaxing in HSE06 led to another structure, with a move of 0.5 Å, so that has no value."]}]}], "note_on_the_runs": "A run of rough relaxations has up to four, with the time of all and the steps of the longest.", "run_times": ["rough r²SCAN relaxations of a search, in our DFT code, 6 runs (155 atoms): 407 to 1,977 s each on 4 vCPUs (AMD EPYC, Intel Xeon).", "rough r²SCAN bands, with their saddles and descents, in our DFT code, 25 runs (155 atoms): 195 to 4,158 s each on 4 vCPUs (AMD EPYC, Intel Xeon).", "r²SCAN saddle search and single point, in our DFT code, 3 runs (155 atoms): 490 to 1,729 s each on 8 vCPUs (Intel Xeon).", "single points in HSE06, DD-PBE0, HISS, with the search for lower states, in our DFT code, 6 runs (155 atoms): 41 to 70 s each on one H100.", "r²SCAN relaxation and single point, in our DFT code, 4 runs (155 atoms): 239 to 1,220 s each on 8 vCPUs (AMD EPYC, Intel Xeon).", "HSE06 relaxation and single point, in our DFT code, 3 runs (155 atoms): 24 to 28 s each on one H100.", "the whole cell's rough r²SCAN force constants, by finite differences, in our DFT code, 4 runs (155 atoms): 190 to 221 s each on one H100.", "HSE06 saddle search and single point, in our DFT code, 2 runs (155 atoms): 46 to 62 s each on one H100."]}